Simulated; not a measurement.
{"series": "Adsorption of the compounds MCl3 on β-Si₃N₄(0001) with 6.0 NH₂ and 6.0 NH per nm²", "what_changes": "the central atom M", "about": "These values are gathered from the members' own records, and the series may have further members that aren't given here. A pair of members is compared in the methods that have both. The methods disagree on it if two put it in opposite orders, each by more than any stated margin, and it's otherwise too close to tell if one is within that margin. Signs are counted likewise. A percentage is null where the mean size is within the margin. Agreement between methods doesn't show that they're right.", "quantities": [{"quantity": "adsorption energy, in eV", "methods_and_checks": ["Plane-wave PAW DFT, with one adsorbate in a periodic slab's cell. A learned potential proposed the poses, r²SCAN+rVV10 relaxed the best, and the other functionals took its lowest structure, which they relaxed again on metals and left as it was elsewhere, so another form may be lower in them. Each value is for the lowest structure found in which the adsorbate stays whole, counted from the clean slab and the free adsorbate, and is negative for binding. A member that reacted in every start, or in effect in its lowest structure, is missing. Reactions weren't searched for and no barrier was calculated, so a member with no remark on a lower product may be only metastable too. Members can also differ in their cell, as each one's coverage shows, and unlike surfaces in their slab's thickness and in how fully they're ended."], "members": [{"member": "BCl3", "note": "0.7 per nm²; B bonded to the surface's N at 1.57 Å, hydrogen-bonded; its class is unchecked against measurements", "r²SCAN+rVV10": -1.67, "rev-vdW-DF2": -1.53, "RPBE-D3": -1.55, "HSE06-D3": -1.82, "ωB97M-V": -1.73}, {"member": "AlCl3", "note": "0.7 per nm²; Al bonded to the surface's N at 1.92 Å; counted from the monomer, though its vapour can be largely dimers; its class is unchecked against measurements", "r²SCAN+rVV10": -2.4, "rev-vdW-DF2": -2.18, "RPBE-D3": -2.24, "HSE06-D3": -2.56, "ωB97M-V": -2.38}, {"member": "PCl3", "note": "0.7 per nm²; no bond to the surface; its class is unchecked against measurements", "r²SCAN+rVV10": -0.8, "rev-vdW-DF2": -0.72, "RPBE-D3": -0.78, "HSE06-D3": -0.85, "ωB97M-V": -0.82}, {"member": "GaCl3", "note": "0.7 per nm²; Ga bonded to the surface's N at 1.97 Å, hydrogen-bonded; counted from the monomer, though its vapour can be largely dimers; its class is unchecked against measurements", "r²SCAN+rVV10": -2.1, "rev-vdW-DF2": -1.85, "RPBE-D3": -1.9, "HSE06-D3": -2.23, "ωB97M-V": -2.07}, {"member": "InCl3", "note": "0.7 per nm²; In bonded to the surface's N at 2.18 Å; counted from the monomer, though its vapour can be largely dimers; its class is unchecked against measurements", "r²SCAN+rVV10": -2.03, "rev-vdW-DF2": -1.79, "RPBE-D3": -1.83, "HSE06-D3": -2.18, "ωB97M-V": -2.01}], "agreement": {"margin": 0.05, "all methods": {"on_each_member's_sign": {"agree": 5, "disagree": 0}, "on_each_pair's_order": {"agree": 9, "disagree": 0, "too_close_to_tell": 1}}, "rev-vdW-DF2 against r²SCAN+rVV10": {"on_each_member's_sign": {"agree": 5, "disagree": 0}, "on_each_pair's_order": {"agree": 10, "disagree": 0}, "mean_difference": 0.186, "mean_absolute_difference_as_percent_of_the_mean_size": 10.3, "mean_absolute_difference_in_changes_between_members_as_percent_of_their_mean_size": 12.1}, "RPBE-D3 against r²SCAN+rVV10": {"on_each_member's_sign": {"agree": 5, "disagree": 0}, "on_each_pair's_order": {"agree": 10, "disagree": 0}, "mean_difference": 0.14, "mean_absolute_difference_as_percent_of_the_mean_size": 7.8, "mean_absolute_difference_in_changes_between_members_as_percent_of_their_mean_size": 12.1}, "HSE06-D3 against r²SCAN+rVV10": {"on_each_member's_sign": {"agree": 5, "disagree": 0}, "on_each_pair's_order": {"agree": 9, "disagree": 0, "too_close_to_tell": 1}, "mean_difference": -0.128, "mean_absolute_difference_as_percent_of_the_mean_size": 7.1, "mean_absolute_difference_in_changes_between_members_as_percent_of_their_mean_size": 6.6}, "ωB97M-V against r²SCAN+rVV10": {"on_each_member's_sign": {"agree": 5, "disagree": 0}, "on_each_pair's_order": {"agree": 10, "disagree": 0}, "mean_difference": -0.002, "mean_absolute_difference_as_percent_of_the_mean_size": 1.7, "mean_absolute_difference_in_changes_between_members_as_percent_of_their_mean_size": 6.1}}}]}